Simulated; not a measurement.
{"formula": "GaSAt", "space_group": "P2_1/c", "property": "Bader charges", "method": {"name": "r²SCAN+rVV10, with Bader's analysis of the density", "program": "our DFT code", "known_error": "In our tests on over 100 crystals, our DFT code's and VASP's mean charges of an element differed by 0.01 e in the median, and by about 0.3 e at most, in perchlorates, where our DFT code's match a calculation with all the electrons."}, "notes": ["A Bader charge is not an oxidation state: in a salt it's usually smaller, and in an alloy it also counts how the atoms share the space.", "Our own script averages the atoms' charges, and gives any maximum of the density on a bond between two like atoms of a non-metal or metalloid to those atoms.", "The values leave out spin–orbit coupling.", "The remaining notes are on the crystal's structure and ground state.", "Nearly all the compounds of At from which the hull is built are copies of like elements' compounds, so a missing competing phase is likelier than usual.", "Spin–orbit coupling, left out unless a result names it, is strong in At. In our r²SCAN tests it raised four astatides' formation energies by 0.2 eV per At atom, lowered KAtF₄'s by as much, and narrowed the astatides' gaps by up to 0.9 eV.", "The gap in r²SCAN+rVV10 is typically 20 to 30% too narrow, by our tests.", "With spin–orbit coupling a gap in r²SCAN+rVV10 is usually too narrow, so it needn't be nearer the real one than the gap without."], "values": {"mean_charges_e": {"Ga": 1.15, "S": -0.88, "At": -0.28}, "mean_basin_volumes_Å3": {"Ga": 13.9, "S": 28.4, "At": 47.9}}, "structure": {"cell": {"a": 8.004, "b": 6.658, "c": 7.179, "beta": 109.52}, "sites": [["Ga", "4e", 0.0574, 0.196, 0.1394], ["S", "4e", 0.1118, 0.649, 0.6948], ["At", "4e", 0.353, 0.1078, 0.6999]], "relaxed_in": "r²SCAN+rVV10", "starting_structure": "a guess, made by putting other elements into another crystal's structure, with its cell estimated from like compounds, by learned potentials and a fit to DFT's volumes"}, "ground_state": {"method": "r²SCAN+rVV10", "program": "our DFT code", "energy_above_hull_meV_per_atom": 21, "magnetic_order": "none"}, "run_times": {"this_property": ["Our DFT code, r²SCAN+rVV10 single point with Bader charges (12 atoms, 120 k-points): 32 s on 16 vCPUs (Intel Xeon)."]}}